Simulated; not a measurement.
{"material": "C222₁ Y₃TaO₇(110) on Fm-3m CeO₂(111)", "family": "junctions of semiconductors and insulators", "design": {"substrate": "CeO2", "film": "Y3TaO7", "fit": 1}, "method": "One abrupt interface between two stoichiometric slabs in vacuum, at 0 K, with the film strained to the substrate. Indices are on the axes of each space group's standard setting. Each crystal was relaxed beforehand in r²SCAN+rVV10 in VASP. The learned potential PET-MAD ranked its faces and endings, and with D3 chose the arrangement, and but for magnetic metals and some other magnets set the film's thinning and inner displacements and each slab's far face, which DFT holds as they are. r²SCAN+rVV10 in our DFT code (PAW, 480 eV, dipole correction) relaxed up to 6 Å on each side of the interface, and the same atoms of each slab alone, for up to three pairs of endings. The values are those of the pair with the highest work of separation less the cost of its two cuts, which is the potential's less what the bare slabs gain in DFT. Band edges are those of the unstrained bulk crystals in HSE06, plus any spin–orbit shift from r²SCAN in VASP, lined up by the atoms' potentials in each slab's middle, and followed to the interface along any field there.", "check_against_measurements": {"summary": "The valence offsets were compared with published measurements on 103 pairs, whatever face was measured, and the conduction offsets on 40, many of them derived from measured gaps. They were 0.91 and 0.93 eV off (root mean square). Half of the valence offsets were within 0.38 eV, but 19 missed by over 1 eV, and the worst by 3.9 eV. Sorted afterwards, those with a face that is said to be made neutral by a partly filled plane, or with a warning of a field, did no better than predicting no change, and those with a gap of over 6 eV were about 1.2 eV off. The work and the dipole are unchecked. About a fifth of the library was added after this comparison: most of its magnets, ordered alloys and semimetals, every crystal of over 24 atoms, and those with Pr, Nd or a noble gas.", "properties": {"valence offset": {"bar": "missed, with a mean error in a change of 0.92 eV, against a bar of 0.35 and 1.76 for predicting no change", "least_change_taken_as_resolved": "0.95 eV"}, "conduction offset": {"bar": "missed, with a mean error in a change of 0.70 eV, against a bar of 0.35 and 1.42 for predicting no change", "least_change_taken_as_resolved": "0.95 eV"}}}, "warnings": ["Nothing tests how far the two crystals would react in time, or whether this interface could be grown. Other faces, endings or oxygen contents can give very different values."], "caution": "Some of these results are doubtful; see the notes after them.", "substrate": {"formula": "CeO2", "space_group": "Fm-3m", "lattice_lengths_A": [5.422, 5.422, 5.422], "face": "(111)", "cells_in_the_ending": 1, "outer_planes_before_relaxing": "O, Ce at 0.8 Å, O at 1.6 Å", "on_the_relaxed_bare_face": "each element's outermost atom lies at a depth of 0.0 Å for O and 0.8 Å for Ce", "hse06_gap_eV": 3.48, "r2scan_rvv10_gap_without_spin_orbit_coupling_eV": 2.23, "spin_orbit_coupling_included": true, "bare_ionisation_energy_eV": 7.22, "bare_electron_affinity_eV": 3.74}, "film": {"formula": "Y3TaO7", "space_group": "C222_1", "lattice_lengths_A": [7.451, 10.467, 7.424], "face": "(110)", "cells_in_the_ending": 1, "outer_planes_before_relaxing": "O₃, Y₂ at 0.9 Å, Y₂ at 1.2 Å, O₃ at 1.9 Å (the cut goes through a plane of O₄, and leaves it partly filled, with O₃)", "on_the_relaxed_bare_face": "each element's outermost atom lies at a depth of 0.0 Å for O, 0.7 Å for Y and 3.8 Å for Ta", "note": "The lattice lengths are the unstrained crystal's, and the bare levels the strained film's.", "hse06_gap_eV": 5.07, "r2scan_rvv10_gap_without_spin_orbit_coupling_eV": 4.06, "spin_orbit_coupling_included": true, "bare_ionisation_energy_eV": 6.89, "bare_electron_affinity_eV": 1.82}, "fit": "1 cell of Y₃TaO₇(110) on 4 of CeO₂(111), with [1-10] along [1-21], in 50.9 Å² and 138 atoms; the film is strained by +3.4% and +3.3% in the plane and −2.5% along its normal", "values": {"valence_offset_eV": -0.2, "conduction_offset_eV": 1.39, "work_of_separation_J_per_m2": 2.31, "shortest_distance_across_A": 2.18, "interface_dipole_eV": -0.52, "alignment": "straddling (type I), with the lower conduction edge in CeO₂ and the higher valence edge in CeO₂"}, "standard_errors": {}, "definitions": {"valence_offset_eV": "The film's valence edge less the substrate's.", "conduction_offset_eV": "The film's conduction edge less the substrate's.", "work_of_separation_J_per_m2": "The energy to part the interface into two relaxed slabs, with the film still strained.", "shortest_distance_across_A": "The shortest distance between an atom of the substrate and one of the film.", "interface_dipole_eV": "How far joining raises the film's levels against the substrate's, from where a common vacuum level puts them."}, "search": ["the learned potential PET-MAD, with D3's dispersion, relaxed 32 placings of 2 pairs of endings, and has a work of separation of 2.47 J/m² for this one", "CeO₂ ends, before relaxing and in one cell of its face, in O, Ce at 0.8 Å, O at 1.6 Å", "Y₃TaO₇ ends, before relaxing and in one cell of its face, in O₃, Y₂ at 0.9 Å, Y₂ at 1.2 Å, O₃ at 1.9 Å (the cut goes through a plane of O₄, and leaves it partly filled, with O₃)", "Y₃TaO₇ is chiral, and the search may have laid it in either hand"], "other_endings": ["in the same DFT with Y₃TaO₇ ending in O, O₃ at 1.5 Å, Y₂Ta₂ at 1.9 Å, O₃ at 2.3 Å (the cut goes through a plane of O₂, and leaves it partly filled, with O), which ranks 0.14 J/m² behind: valence offset +0.53 eV, conduction offset +2.12 eV, dipole +1.06 eV and work of separation 2.16 J/m², with a bare ionisation energy of 7.74 eV for Y₃TaO₇ and Ta–O nearest across (its joined cell's furthest atom, of O, moved 2.21 Å; less sure, for a rearranged joined cell)"], "bonding": "shortest distance across 2.18 Å (Y–O, the film's atom first); contacts within 1.17 times their covalent radii and 0.7 Å of both atoms' shortest: Y–O 7.9 per nm² at 2.18–2.30 Å, O–Ce 5.9 per nm² at 2.23–2.34 Å", "structure": {"cell_A": [[0.0, 6.641, 0.0], [-7.668, 0.0, 0.0], [0.0, 0.0, 50.4]], "symbols": "O Ce O O Ce O O Ce O O Ce O O Ce O O Ce O O Ce O O Ce O O Ce O O Ce O O Ce O O Ce O O Ce O O Ce O O Ce O O Ce O O Ce O O Ce O O Ce O O Ce O O Ce O O Ce O O Ce O O Ce O O O O O Ta Y Y Ta O O O O O O O Y Y Y Y O O O O O O O Ta Y Y Ta O O O O O O O Y Y Y Y O O O O O O O Ta Y Y Ta O O O O O O O Y Y Y Y O O O", "substrate_atoms": 72, "positions_from_the_learned_potential_A": [[-3.83, 0.0, 7.27], [-1.92, 1.11, 8.03], [-3.83, 2.21, 8.83], [-1.92, 1.11, 10.35], [-3.84, 2.22, 11.14], [-3.83, 6.64, 11.92], [-3.83, 2.21, 13.48], [-3.83, 0.0, 14.26], [-1.92, 1.11, 15.05], [-3.83, 0.0, 16.61], [-1.92, 1.11, 17.39], [-3.83, 2.21, 18.18], [-1.92, 1.11, 19.72], [-3.81, 2.2, 20.5], [-3.79, 6.62, 21.3], [-3.84, 2.19, 22.82], [-3.84, 0.02, 23.7], [-1.9, 1.13, 24.37], [-5.75, 3.32, 7.27], [-3.83, 4.43, 8.03], [-5.75, 5.54, 8.83], [-3.83, 4.43, 10.35], [-5.75, 5.54, 11.14], [-5.75, 3.32, 11.92], [-5.75, 5.53, 13.48], [-5.75, 3.32, 14.26], [-3.83, 4.43, 15.05], [-5.75, 3.32, 16.61], [-3.83, 4.43, 17.39], [-5.75, 5.53, 18.18], [-3.83, 4.42, 19.73], [-5.75, 5.56, 20.51], [-5.75, 3.34, 21.26], [-5.76, 5.61, 22.84], [-5.77, 3.31, 23.49], [-4.01, 4.33, 24.43], [-7.66, 0.0, 7.27], [-5.75, 1.11, 8.03], [-7.67, 2.21, 8.83], [-5.75, 1.11, 10.35], [-0.0, 2.22, 11.14], [-7.67, 6.64, 11.92], [0.0, 2.21, 13.48], [-0.0, 0.0, 14.26], [-5.75, 1.11, 15.05], [-0.0, 0.0, 16.61], [-5.75, 1.11, 17.39], [0.0, 2.21, 18.18], [-5.75, 1.1, 19.74], [-0.02, 2.2, 20.5], [-0.04, 6.63, 21.3], [-7.66, 2.21, 22.81], [-7.65, 0.01, 23.71], [-5.78, 1.26, 24.54], [-1.91, 3.32, 7.27], [-7.67, 4.43, 8.03], [-1.92, 5.54, 8.83], [-7.67, 4.43, 10.35], [-1.92, 5.54, 11.14], [-1.92, 3.32, 11.92], [-1.92, 5.53, 13.48], [-1.92, 3.32, 14.26], [0.0, 4.43, 15.05], [-1.92, 3.32, 16.61], [0.0, 4.43, 17.39], [-1.92, 5.53, 18.18], [-0.0, 4.43, 19.73], [-1.91, 5.53, 20.53], [-1.92, 3.32, 21.28], [-1.9, 5.48, 22.98], [-1.91, 3.3, 23.65], [-7.46, 4.36, 24.53], [-6.43, 3.82, 43.13], [-2.22, 1.38, 41.85], [-3.79, 3.78, 41.75], [-5.43, 1.3, 41.83], [-5.74, 3.24, 41.62], [-7.53, 0.1, 41.46], [-3.81, 6.37, 41.47], [-1.95, 3.22, 41.3], [-1.52, 5.11, 41.55], [-0.02, 2.6, 41.02], [-5.84, 5.31, 40.93], [-2.13, 3.16, 39.47], [-5.6, 3.12, 39.45], [-0.05, 0.07, 39.38], [-3.75, 6.62, 39.32], [-7.65, 2.26, 38.72], [-5.7, 5.25, 38.68], [-1.88, 5.63, 38.29], [-3.93, 2.11, 38.33], [-7.66, 4.37, 37.75], [-3.79, 4.25, 37.69], [-1.72, 1.23, 37.49], [-6.04, 1.45, 37.39], [-2.07, 5.73, 35.99], [-3.81, 1.62, 35.9], [-5.45, 5.79, 35.91], [-5.72, 1.06, 35.54], [-7.62, 4.58, 35.53], [-3.77, 4.21, 35.53], [-1.88, 1.09, 35.52], [-1.64, 3.0, 35.16], [-7.65, 0.54, 35.16], [-5.92, 3.06, 35.06], [-2.19, 0.74, 33.66], [-5.54, 0.92, 33.57], [-7.65, 4.55, 33.36], [-3.84, 4.46, 33.29], [-0.04, 0.07, 32.77], [-5.72, 3.16, 32.71], [-1.89, 3.45, 32.42], [-3.86, 6.56, 32.37], [-7.66, 2.17, 31.84], [-3.79, 2.07, 31.77], [-1.72, 5.7, 31.57], [-6.04, 5.91, 31.47], [-2.13, 3.59, 30.02], [-3.82, 6.05, 29.95], [-5.51, 3.6, 30.07], [-5.77, 5.51, 29.62], [-7.58, 2.44, 29.58], [-3.83, 2.04, 29.61], [-1.89, 5.58, 29.61], [-1.64, 0.87, 29.22], [-0.0, 5.0, 29.3], [-5.96, 0.83, 29.19], [-2.11, 5.33, 27.71], [-5.63, 5.27, 27.61], [-7.41, 2.46, 27.41], [-4.0, 2.31, 27.44], [-0.18, 4.51, 26.73], [-5.77, 0.91, 26.81], [-1.93, 1.2, 26.63], [-3.76, 4.42, 26.59], [-0.08, 6.64, 26.05], [-3.77, 6.62, 25.92], [-1.91, 3.34, 25.88]], "relaxed_positions_A": [[-3.83, 0.0, 7.27], [-1.92, 1.11, 8.03], [-3.83, 2.21, 8.83], [-1.92, 1.11, 10.35], [-3.84, 2.22, 11.14], [-3.83, 6.64, 11.92], [-3.83, 2.21, 13.48], [-3.83, 0.0, 14.26], [-1.92, 1.11, 15.05], [-3.83, 0.0, 16.61], [-1.92, 1.11, 17.39], [-3.83, 2.21, 18.18], [-1.92, 1.11, 19.73], [-3.82, 2.2, 20.52], [-3.8, 6.62, 21.32], [-3.84, 2.19, 22.84], [-3.84, 0.02, 23.73], [-1.9, 1.13, 24.39], [-5.75, 3.32, 7.27], [-3.83, 4.43, 8.03], [-5.75, 5.54, 8.83], [-3.83, 4.43, 10.35], [-5.75, 5.54, 11.14], [-5.75, 3.32, 11.92], [-5.75, 5.53, 13.48], [-5.75, 3.32, 14.26], [-3.83, 4.43, 15.05], [-5.75, 3.32, 16.61], [-3.83, 4.43, 17.39], [-5.75, 5.53, 18.18], [-3.83, 4.43, 19.74], [-5.75, 5.56, 20.52], [-5.75, 3.34, 21.28], [-5.76, 5.62, 22.86], [-5.77, 3.31, 23.52], [-4.01, 4.33, 24.46], [-7.66, 0.0, 7.27], [-5.75, 1.11, 8.03], [-7.67, 2.21, 8.83], [-5.75, 1.11, 10.35], [-0.0, 2.22, 11.14], [-7.67, 6.64, 11.92], [0.0, 2.21, 13.48], [0.0, 0.0, 14.26], [-5.75, 1.11, 15.05], [0.0, 0.0, 16.61], [-5.75, 1.11, 17.39], [0.0, 2.21, 18.18], [-5.75, 1.1, 19.75], [-0.02, 2.2, 20.51], [-0.04, 6.63, 21.32], [-7.67, 2.21, 22.84], [-7.65, 0.01, 23.74], [-5.78, 1.26, 24.57], [-1.91, 3.32, 7.27], [-7.67, 4.43, 8.03], [-1.92, 5.54, 8.83], [-7.67, 4.43, 10.35], [-1.92, 5.54, 11.14], [-1.92, 3.32, 11.92], [-1.92, 5.53, 13.48], [-1.92, 3.32, 14.26], [0.0, 4.43, 15.05], [-1.92, 3.32, 16.61], [0.0, 4.43, 17.39], [-1.92, 5.53, 18.18], [-0.0, 4.43, 19.74], [-1.91, 5.53, 20.54], [-1.92, 3.32, 21.3], [-1.9, 5.48, 23.0], [-1.91, 3.3, 23.67], [-7.46, 4.37, 24.56], [-6.43, 3.81, 43.16], [-2.22, 1.37, 41.88], [-3.79, 3.77, 41.78], [-5.43, 1.29, 41.86], [-5.74, 3.23, 41.65], [-7.53, 0.09, 41.49], [-3.81, 6.36, 41.5], [-1.95, 3.21, 41.33], [-1.52, 5.1, 41.57], [-0.03, 2.59, 41.05], [-5.84, 5.3, 40.96], [-2.14, 3.15, 39.5], [-5.6, 3.11, 39.48], [-0.06, 0.06, 39.41], [-3.75, 6.61, 39.35], [-7.65, 2.25, 38.75], [-5.7, 5.24, 38.71], [-1.88, 5.62, 38.32], [-3.93, 2.1, 38.36], [-7.66, 4.36, 37.78], [-3.79, 4.24, 37.72], [-1.73, 1.22, 37.52], [-6.04, 1.44, 37.42], [-2.07, 5.72, 36.02], [-3.82, 1.61, 35.93], [-5.45, 5.78, 35.94], [-5.72, 1.05, 35.57], [-7.62, 4.57, 35.55], [-3.77, 4.2, 35.56], [-1.89, 1.08, 35.55], [-1.64, 2.99, 35.19], [-7.65, 0.53, 35.19], [-5.92, 3.05, 35.09], [-2.19, 0.73, 33.68], [-5.54, 0.91, 33.6], [-7.65, 4.54, 33.39], [-3.84, 4.45, 33.32], [-0.04, 0.06, 32.8], [-5.72, 3.15, 32.74], [-1.89, 3.44, 32.45], [-3.86, 6.55, 32.4], [-7.66, 2.16, 31.87], [-3.79, 2.06, 31.8], [-1.73, 5.69, 31.6], [-6.04, 5.9, 31.5], [-2.12, 3.58, 30.05], [-3.82, 6.04, 29.97], [-5.5, 3.59, 30.09], [-5.77, 5.51, 29.65], [-7.58, 2.44, 29.61], [-3.83, 2.03, 29.64], [-1.88, 5.58, 29.65], [-1.63, 0.87, 29.26], [-0.0, 5.0, 29.33], [-5.96, 0.83, 29.22], [-2.11, 5.34, 27.74], [-5.63, 5.27, 27.64], [-7.41, 2.46, 27.44], [-3.99, 2.31, 27.47], [-0.18, 4.52, 26.77], [-5.77, 0.9, 26.84], [-1.92, 1.2, 26.67], [-3.76, 4.41, 26.63], [-0.08, 6.64, 26.08], [-3.77, 6.62, 25.95], [-1.91, 3.34, 25.91]], "largest_force_eV_per_A": 0.006}, "notes_on_the_results": {"warnings": ["In the slab of Y₃TaO₇, the elements' potentials have shifted from the bulk's by amounts that differ by 0.28 eV, and their mean places its edges.", "Y₃TaO₇'s bare levels, and so the dipole, are those of its partly filled plane, and may be far from a real surface's. So may the line-up, where the crystals hardly bond."]}, "run_times": ["structure search with the learned potential PET-MAD and D3 (138 atoms): 293 s on 16 vCPUs (AMD EPYC).", "r²SCAN+rVV10 potentials and edges of a bulk crystal in our DFT code (3 atoms): 14 s on 16 vCPUs (AMD EPYC).", "HSE06 band edges of a bulk crystal in our DFT code (3 atoms): 74 s on 16 vCPUs (AMD EPYC).", "r²SCAN+rVV10 potentials and edges of a bulk crystal in our DFT code (22 atoms): 15 s on 16 vCPUs (AMD EPYC).", "HSE06 band edges of a bulk crystal in our DFT code (22 atoms): 13 s on 60 vCPUs (AMD EPYC).", "r²SCAN+rVV10 relaxation of a slab in our DFT code, 5 runs (72 to 138 atoms): 285 to 5,824 s each on 16 vCPUs (AMD EPYC, Intel Xeon).", "r²SCAN+rVV10 single point of a slab in our DFT code, 3 runs (72 to 138 atoms): 209 to 3,990 s each on 16 vCPUs (AMD EPYC, Intel Xeon).", "r²SCAN+rVV10 relaxation of a slab in our DFT code, 2 runs (66 atoms): 60 to 89 s each on 16 vCPUs (Intel Xeon).", "r²SCAN+rVV10 single point of a slab in our DFT code, 2 runs (66 atoms): 31 s each on 16 vCPUs (AMD EPYC)."]}